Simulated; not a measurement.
{"formula": "Ca2GdSbO6", "space_group": "Pc", "property": "magnetic ground state among collinear orders", "method": {"name": "r²SCAN", "program": "dft", "known_error": "On compounds whose moments are Gd's in our tests, it told rightly whether a magnet has a net moment or is an antiferromagnet in 74 of 88, and gave a net moment to 14 of the 68 antiferromagnets. Its competing phases and elements may have used any of our builds. Put on one zero, their energies agreed within 0.13 meV per atom in nine of ten, but about one magnetic run in fifty ended in another state."}, "notes": ["The moments are spins alone, and a site's is that within a sphere whose radius is about 0.4 of its atom's shortest bond.", "The values with spin–orbit coupling rest on a further run, with no atom moved and the spins started along c. All the others leave it out.", "The gap in r²SCAN is typically 20 to 30% too narrow, by our tests."], "caution": "Some of these results are doubtful; see the notes after them.", "structure": {"cell": {"a": 5.568, "b": 5.854, "c": 9.786, "beta": 124.31}, "sites": [["Ca", "2a", 0, 0.1971, 0], ["Ca", "2a", 0.2308, 0.2448, 0.7473], ["Gd", "2a", 0.456, 0.3124, 0.4918], ["Sb", "2a", 0.7317, 0.2469, 0.2474], ["O", "2a", 0.0832, 0.0746, 0.3067], ["O", "2a", 0.3923, 0.4308, 0.1951], ["O", "2a", 0.4976, 0.0413, 0.674], ["O", "2a", 0.6207, 0.3114, 0.0187], ["O", "2a", 0.8273, 0.1899, 0.4752], ["O", "2a", 0.9871, 0.4754, 0.8236]], "relaxed_in": "r²SCAN", "starting_structure": "a guess, made by putting other elements into another crystal's structure, and relaxing or resizing it with learned potentials"}, "values": {"magnetic_order": "ferromagnetic", "kind_of_order_is_decided_in_this_method": false, "net_moment_μB_per_formula_unit": 7.0, "magnetisation_T": 0.62, "site_moments_μB": {"Gd": 6.86}, "with_spin_orbit": {"sizes_of_spin_moments_μB": {"Gd": 6.83}, "net_spin_moment_μB_per_formula_unit": 6.97}, "without_it_on_the_same_k_points": {"sizes_of_spin_moments_μB": {"Gd": 6.86}, "net_spin_moment_μB_per_formula_unit": 7.0}}, "ground_state": {"method": "r²SCAN", "program": "dft", "energy_above_hull_meV_per_atom": 0}, "notes_on_the_results": {"notes": ["The lowest orders that were compared lie within 1 meV per magnetic atom of each other, so in this method the crystal would order only below about 10 K, if at all, unless other pairs of spins couple more strongly.", "The magnetic order is undecided, since the lowest states are too close to rank with confidence. One of them has opposed spins and no net moment, and the values are for another. The pairs that O bridges at over 140° are Gd–O–Gd at 5.36 Å (156°).", "This is the lowest state found from 12 collinear starts. The gap depends on the order: in r²SCAN and on the same k-points, another state, with opposed spins and no net moment, has a gap that is 0.06 eV wider."]}}